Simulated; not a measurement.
{"formula": "FrAg2AuS2", "space_group": "C2/m", "property": "relaxed structure and formation energy", "method": {"name": "r²SCAN+rVV10", "program": "dft", "known_error": "On compounds with a large volume per atom in our tests, it missed measured formation enthalpies by 0.06 eV per atom and volumes by 1.7% on average."}, "notes": ["A learned potential took the relaxation's first steps, and DFT finished it. No distortion of lower symmetry was looked for, except any that an order of spins or orbitals brings, so the crystal may be unstable against one.", "The values with spin–orbit coupling rest on a further run, with no atom moved. All the others leave it out.", "The hull is built from a list of measured and predicted phases of these elements, in the same method. Most of those were relaxed by a learned potential and then loosely by DFT, which in a few left the potential's cell as it was.", "Our list of phases has no other structure of this formula, so none was compared.", "Nearly all the compounds of Fr from which the hull is built are copies of like elements' compounds, so a missing competing phase is likelier than usual.", "Francium has no stable isotope, so this crystal is radioactive.", "r²SCAN+rVV10 puts Cu's and Ag's filled d levels too high, so such a compound's gap is typically 0.6 to 1.1 eV too narrow, and can close."], "structure": {"cell": {"a": 10.621, "b": 5.927, "c": 5.552, "beta": 92.31}, "sites": [["Fr", "2a", 0, 0, 0], ["Ag", "4f", 0.25, 0.25, 0.5], ["Au", "2d", 0, 0.5, 0.5], ["S", "4i", 0.3349, 0, 0.211]], "relaxed_in": "r²SCAN+rVV10", "before_relaxation": {"source": "a guess, made by putting other elements into another crystal's structure, with its cell estimated from like compounds, by learned potentials and a fit to DFT's volumes", "space_group": "C2/m", "cell": {"a": 10.748, "b": 5.985, "c": 5.759, "beta": 91.95}, "sites": [["Fr", "2a", 0, 0, 0], ["Ag", "4f", 0.25, 0.25, 0.5], ["Au", "2d", 0, 0.5, 0.5], ["S", "4i", 0.3366, 0, 0.2193]]}}, "values": {"formation_energy_eV_per_atom": -0.493, "energy_above_hull_meV_per_atom": 5, "band_gap_eV": 1.96, "gap_is_direct": false, "least_direct_gap_eV": 2.41, "density_g_per_cm3": 6.66, "volume_Å3_per_atom": 29.1, "magnetic_order": "none", "formation_energy_with_spin_orbit_eV_per_atom": -0.489, "band_gap_with_spin_orbit_eV": 1.89, "least_direct_gap_with_spin_orbit_eV": 2.3, "dimensions_of_bonding": 3, "is_polar": false, "nearest_neighbours_Å": {"Au–S": 2.33, "Ag–S": 2.39, "Fr–S": 3.66}, "neighbours": {"Fr": "6 S (4 at 3.66 and 2 at 3.70 Å)", "Ag": "2 S at 2.39 Å (180° apart), 2 Ag at 2.96 Å and 2 Au at 3.04 Å", "Au": "2 S at 2.33 Å (180° apart) and 4 Ag at 3.04 Å", "S": "1 Au at 2.33 Å, 2 Ag at 2.39 Å and 3 Fr (2 at 3.66 and 1 at 3.70 Å) [SAuAg₂Fr₃ octahedron, angles 77 to 111°]"}, "lowest_mixture_of_other_formulas": [{"formula": "FrAg3S2", "space_group": "C2/m", "share_of_atoms": 0.5, "formation_energy_eV_per_atom": -0.49, "structure_is_by_analogy": true}, {"formula": "FrAgAu2S2", "space_group": "C2/m", "share_of_atoms": 0.5, "formation_energy_eV_per_atom": -0.506, "structure_is_by_analogy": true}], "energy_above_that_mixture_meV_per_atom": 5}, "notes_on_the_results": {"notes": ["The formation energy is relative to bcc Fr (a calculated form, as the solid has never been made), fcc Ag, fcc Au and orthorhombic S₈.", "The relaxed crystal is itself among the listed phases, one built by analogy with a form of CsAg₂AuS₂.", "No moments survive from a start with parallel spins.", "The band gap is indirect, from the zone-boundary point k = (0, 0, 0.5) to the zone-boundary point k = (0.5, 0.5, 0). The least direct gap lies at the zone-boundary point k = (0, 0, 0.5). Here k is in the reciprocal axes of the conventional cell."]}, "run_times": {"relaxation_and_ground_state": ["The learned potential PET-MAD, first guess at the structure, which DFT may not use (6 atoms): 10 s on 4 vCPUs (AMD EPYC).", "r²SCAN+rVV10 single point, 3 runs (6 atoms): from 37 s (36 k-points) to 74 s (50 k-points, spin-polarised) on 4 vCPUs (Intel Xeon), summing to 2.9 min.", "r²SCAN+rVV10 relaxation (6 atoms, 50 k-points, 9 steps): 2.8 min on 4 vCPUs (Intel Xeon).", "r²SCAN+rVV10 single point with band energies, 2 runs (6 atoms, 50 k-points): 39 s (bands at 48 k-points) and 69 s (bands at 107 k-points) on 4 vCPUs (Intel Xeon).", "r²SCAN+rVV10+SOC single point with band energies (6 atoms, 36 k-points, bands at 11 k-points): 16 s on 16 vCPUs (AMD EPYC).", "Together these used 35 vCPU-minutes."]}}